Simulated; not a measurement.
{"formula": "Sr2MnN3", "space_group": "Cmce", "property": "Bader charges", "method": {"name": "r²SCAN, with Bader's analysis of the density", "program": "our DFT code", "known_error": "In our tests on over 100 crystals, our DFT code's and VASP's mean charges of an element differed by 0.01 e in the median, and by about 0.3 e at most, in perchlorates, where our DFT code's match a calculation with all the electrons."}, "notes": ["Sites are numbered by element in the order of the structure's list, and are given only where an element's atoms differ by 0.05 e or more.", "A Bader charge is not an oxidation state: in a salt it's usually smaller, and in an alloy it also counts how the atoms share the space.", "Our own script averages the atoms' charges, and gives any maximum of the density on a bond between two like atoms of a non-metal or metalloid to those atoms.", "The remaining notes are on the crystal's structure and ground state.", "r²SCAN can choose the wrong magnetic order, or give one to a crystal that really has none."], "caution": "The crystal's structure or ground state is in some doubt; see the notes after the results.", "values": {"mean_charges_e": {"Sr": 1.49, "Mn": 1.52, "N": -1.5}, "charges_of_unlike_sites_e": {"N1": -1.43, "N2": -1.55, "N3": -1.52}, "mean_basin_volumes_Å3": {"Sr": 17.4, "Mn": 8.2, "N": 16.6}}, "structure": {"cell": {"a": 5.578, "b": 10.903, "c": 12.208}, "sites": [["Sr", "8f", 0, 0.0569, 0.1448], ["Sr", "8f", 0, 0.1402, 0.5777], ["Mn", "8f", 0, 0.2457, 0.3355], ["N", "8e", 0.25, 0.281, 0.25], ["N", "8f", 0, 0.089, 0.366], ["N", "8f", 0, 0.1606, 0.9507]], "relaxed_in": "r²SCAN", "starting_structure": "a guess, made by putting other elements into another crystal's structure, and relaxing or resizing it with learned potentials"}, "ground_state": {"method": "r²SCAN", "program": "our DFT code", "energy_above_hull_meV_per_atom": 8, "magnetic_order": "antiferromagnetic"}, "notes_on_the_results": {"notes": ["The remaining notes are on the crystal's structure and ground state.", "The crystal's relaxation began in space group C2/c with 24 atoms in the primitive cell, and ended within 0.03 Å of the higher symmetry of space group Cmce.", "The crystal lies 8 meV per atom above another structure of this formula, one built by analogy with a form of Sr₂CrN₃, in space group P-1.", "Without a U, the gap in r²SCAN of a compound with moments on an open d shell can be several times too narrow."]}, "run_times": {"this_property": ["Our DFT code, r²SCAN single point with Bader charges (24 atoms, 147 k-points, spin-polarised): 1.7 min on 16 vCPUs (AMD EPYC)."]}}